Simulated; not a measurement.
{"property": "nucleation of a metal on a surface: a small cluster, flat against heaped", "metal": "Mg", "atoms": 5, "substrate": "bare tetragonal W₂N(001), of the β-Mo₂N type", "series": ["Mg clusters on bare tetragonal W₂N(001), of the β-Mo₂N type, by the number of atoms", "Clusters of 5 atoms on bare tetragonal W₂N(001), of the β-Mo₂N type, by the metal", "Clusters of 5 Mg atoms, by the substrate"], "slab": "The slab was cut from the bulk crystal, with 4 atomic layers. The lowest 2 are held at the bulk's places. Its cell has 96 atoms. This ordered crystal is a model of the cubic phase, whose N atoms are disordered. So a structure in which the slab's atoms have moved far can count some of that gain as binding.", "method": "Plane-wave PAW DFT, with a dipole correction, a 3×3 k-mesh and 0.15 eV of Gaussian smearing, from which the energies are extrapolated to none. PBEsol (cutoff 510 eV) chose the structures. r²SCAN+rVV10 (510 eV) and RPBE (510 eV) relaxed those again wherever they give a value, with no wider search. All are on r²SCAN+rVV10's lattice. In the DFT code each final energy had a search for lower electronic states with collinear spins, which doesn't try every magnetic order. There is no spin–orbit, zero-point or thermal term, and no vibrations were calculated. The free atom is in each method's lowest state, which needn't be the real atom's.", "search": "The learned potentials PET-MAD-S v1.6.0 and PET-OMat-S v1.0.0 (with D3) and a third one relaxed 470 random, grown and altered starts, and any that split or came within 4.3 Å of its periodic image was dropped. PBEsol at 450 eV on a 2×2 k-mesh shifted off Γ began to relax 17 of their low structures, and went on with 5, of which 3 had the full settings. A potential also chose some of the relaxations' steps, but every structure here ends on DFT's own forces (at most 0.06 eV/Å, or 0.08 in the other relaxed methods).", "definitions": "A cluster is heaped if an atom sits on top of others, or stands over 1.2 Å above one and clearly further from the slab, so an upright one counts. Any other is called flat, and can be tilted, puckered or even three-dimensional. Either may be a saddle. One under which a bond of the slab has parted counts apart, as reacted. Reactions, alloying and defects weren't searched for. But for their difference, the energies are of the lower of flat and heaped, and a positive binding is a gain.", "known_errors": "This method missed our own marks against measurements. In r²SCAN+rVV10, dimers' binding on metals had a median error of 47% (0.09 eV; always guessing the measured median gives 34%), too strong in 6 of 14, with the right sign in 10 of 11 changes over 0.1 eV. Lone atoms' binding, nearly all on metals, had a median error of 26% (0.53 eV; always guessing the measured median gives 15%), too strong in 21 of 26, with the right sign in 48 of 62 changes over 0.1 eV. Whether the flat cluster of six is the lower gave the observed wetting in 50 of 59 pairs, and wrongly said 'wets' in 9 and 'does not wet' in 0, while guessing that metals alone are wetted gets 50. No nitride, silica or passivated face was among these. A search of twice the effort from another seed, on 25 random pairs of this sort, ended over 0.1 eV lower for 8 of 129 structures and as much higher for 1 (by at most 1.2 eV, or 11% of that one's binding against free atoms). It found 6 forms that the first hadn't, and missed 3. With a denser mesh (and a metal one layer thicker) or a wider sheet, the binding per atom of 12 clusters of four against free atoms moved by at most 0.09 eV (2%). Heaped less flat moved by at most 0.11 eV (10% of its mean size), but for one case whose new search missed the lowest heap, by 2.0 eV.", "doubts": ["Some of these results are doubtful; see the notes after them."], "energies_eV": {"heaped less flat, for the whole cluster (positive if flat is lower)": {"PBEsol": 1.36, "r²SCAN+rVV10": 1.4, "RPBE": 0.94}, "binding per atom, against lone adatoms": {"PBEsol": 0.27, "r²SCAN+rVV10": 0.31, "RPBE": 0.31}, "binding of the last atom, against a lone adatom": {"PBEsol": 0.3, "r²SCAN+rVV10": 0.24, "RPBE": 0.3}, "energy per atom over the bulk metal": {"PBEsol": -0.65, "r²SCAN+rVV10": -0.7, "RPBE": -0.4}, "binding per atom, against free atoms": {"PBEsol": 2.36, "r²SCAN+rVV10": 2.52, "RPBE": 1.74}, "binding against two clusters, of 3 and 2 atoms": {"PBEsol": 0.62, "r²SCAN+rVV10": 0.67, "RPBE": 0.63}}, "agreement_on_the_sign": {"heaped less flat, for the whole cluster (positive if flat is lower)": "all 3 methods agree", "binding per atom, against lone adatoms": "all 3 methods agree"}, "structures_in_PBEsol": {"surface_cell_ang": [[12.1, 0.0], [0.0, 12.1]], "flat": {"shape": "planar", "raised_atoms": 0, "distances_between_neighbours_ang": [3.04, 3.05, 3.13, 3.13, 3.17], "each_atom's_nearest_in_the_slab_ang": ["N 2.13", "W 2.86, W 2.87, W 2.92, W 2.97", "W 2.85, W 2.88, W 2.93, W 2.95", "N 2.12", "W 2.87, W 2.87, W 2.91, W 2.95"], "heights_over_the_clean_slab's_highest_atom_but_H_ang": [1.82, 1.7, 1.69, 1.82, 1.7], "largest_move_of_a_slab_atom_but_H_ang": 0.3, "bader_charge_e": 5.51, "atoms'_Hirshfeld_moments_muB": [0.0, 0.0, 0.0, 0.0, 0.0], "moment_of_the_cell_muB": 0.0, "work_function_eV": 3.48, "binding_within_the_cluster_lifted_off_and_frozen_eV": 1.07, "binding_of_that_frozen_cluster_to_the_slab_eV": 10.75, "distance_to_its_periodic_image_ang": 6.0, "atoms_from_its_middle_ang": ["Mg -2.52 1.96 0.08", "Mg 0.60 1.79 -0.04", "Mg -2.40 -1.16 -0.06", "Mg 0.64 -1.39 0.07", "Mg 3.67 -1.20 -0.05"], "nearest_slab_atoms_ang": ["N 0.66 -1.24 -2.05", "N -2.40 1.85 -2.05", "W -3.96 0.26 -1.97", "W 2.23 0.40 -1.95", "W 5.15 -2.72 -1.99", "W -0.80 3.41 -1.95", "W -0.98 -2.80 -1.96", "W 5.16 0.28 -2.07", "W -0.87 0.31 -2.08", "W -3.90 3.33 -2.11", "W -3.90 -2.72 -2.06", "W 2.16 -2.72 -2.09", "W 2.15 3.34 -2.06"]}, "heaped": {"shape": "three-dimensional", "raised_atoms": 1, "distances_between_neighbours_ang": [3.08, 3.08, 3.11, 3.11, 3.11, 3.11, 3.15, 3.15], "each_atom's_nearest_in_the_slab_ang": ["N 2.16", "W 2.90, W 2.90, W 2.97, W 2.99", "W 2.90, W 2.90, W 2.97, W 2.99", "N 2.16", "W 4.37"], "heights_over_the_clean_slab's_highest_atom_but_H_ang": [1.86, 1.75, 1.75, 1.86, 4.02], "largest_move_of_a_slab_atom_but_H_ang": 0.3, "bader_charge_e": 4.05, "atoms'_Hirshfeld_moments_muB": [0.0, 0.0, 0.0, 0.0, 0.0], "moment_of_the_cell_muB": 0.0, "work_function_eV": 3.71, "binding_within_the_cluster_lifted_off_and_frozen_eV": 1.77, "binding_of_that_frozen_cluster_to_the_slab_eV": 8.69, "distance_to_its_periodic_image_ang": 9.0, "atoms_from_its_middle_ang": ["Mg -1.63 1.63 -0.39", "Mg 1.48 1.48 -0.50", "Mg -1.48 -1.48 -0.50", "Mg 1.63 -1.63 -0.39", "Mg 0.00 0.00 1.77"], "nearest_slab_atoms_ang": ["N -1.54 1.54 -2.54", "N 1.54 -1.54 -2.54", "W 0.07 3.08 -2.46", "W 3.08 0.07 -2.46", "W -3.08 -0.07 -2.46", "W -0.07 -3.08 -2.46", "W 0.00 0.00 -2.61", "W 3.03 -3.03 -2.60", "W -3.03 3.03 -2.60", "W -3.02 -3.02 -2.55", "W 3.02 3.02 -2.55"]}}, "lone_adatom": {"binding_against_the_free_atom_eV": {"PBEsol": 2.09, "r²SCAN+rVV10": 2.21, "RPBE": 1.43}, "in_PBEsol": {"each_atom's_nearest_in_the_slab_ang": ["W 2.88, W 2.88, W 2.92, W 2.92"], "heights_over_the_clean_slab's_highest_atom_but_H_ang": [1.69], "largest_move_of_a_slab_atom_but_H_ang": 0.07, "bader_charge_e": 1.01, "atoms'_Hirshfeld_moments_muB": [0.0], "moment_of_the_cell_muB": 0.0, "work_function_eV": 3.87}}, "free_atom's_unpaired_electrons": {"PBEsol": 0.0, "r²SCAN+rVV10": 0.0, "RPBE": 0.0}, "bulk_metal_cohesive_energy_eV": {"PBEsol": 1.72, "r²SCAN+rVV10": 1.82, "RPBE": 1.33}, "clean_slab_in_PBEsol": {"work_function_eV": 4.0}, "other_runs": "Those of the lone adatom, the clean slab and the other references are in this pair's record of two atoms, and each smaller cluster's in its own.", "notes_on_the_results": {"doubts": ["With 4 and 5 Mg a learned potential gave a lower structure that came too near its periodic image, such as an endless chain, so a larger cell may hold a lower and longer shape.", "The program questioned the state or energy of the lone adatom in r²SCAN+rVV10 (unconfirmed_state) and the flat cluster in r²SCAN+rVV10 (unconfirmed_state).", "The clean slab is magnetic in r²SCAN+rVV10, which may be an artefact, and the energies there include whatever of that magnetism the metal quenches."]}, "run_times": ["relaxations with a learned potential, and not DFT, 5 runs (101 atoms): 1 to 15 s each on one shared H100.", "search for a cluster's structures on the learned potential PET-MAD-S v1.6.0 (101 atoms): 518 s on 8 vCPUs (AMD EPYC).", "search for a cluster's structures on the learned potential PET-OMat-S v1.0.0 (101 atoms): 311 s on 8 vCPUs (AMD EPYC).", "PBEsol points of a first look at a cluster, in the DFT code, 6 runs (101 atoms): 10 to 19 s each on one H100.", "PBEsol points of a first look at a cluster (first steps chosen on PET-MAD-S v1.6.0, corrected to them), in the DFT code, 4 runs (101 atoms): 18 to 21 s each on one H100.", "PBEsol points of a first look at a cluster (first steps chosen on PET-OMat-S v1.0.0, corrected to them), in the DFT code, 7 runs (101 atoms): 17 to 40 s each on one H100.", "PBEsol points that relax a cluster (first steps chosen on PET-OMat-S v1.0.0, corrected to them), in the DFT code, 3 runs (101 atoms): 14 to 19 s each on one H100.", "PBEsol points that relax a cluster (first steps chosen on PET-MAD-S v1.6.0, corrected to them), in the DFT code (101 atoms): 21 s on one H100.", "PBEsol points that relax a cluster, with the search for lower states (first steps chosen on PET-OMat-S v1.0.0, corrected to them), in the DFT code, 2 runs (101 atoms): 42 to 43 s each on one H100.", "PBEsol points that relax a cluster, with the search for lower states (first steps chosen on PET-MAD-S v1.6.0, corrected to them), in the DFT code (101 atoms): 46 s on one H100.", "r²SCAN+rVV10 points that relax a cluster, with the search for lower states (first steps chosen on PET-OMat-S v1.0.0, corrected to them), in the DFT code, 2 runs (101 atoms): 99 to 178 s each on one H100.", "RPBE points that relax a cluster, with the search for lower states (first steps chosen on PET-OMat-S v1.0.0, corrected to them), in the DFT code, 2 runs (101 atoms): 47 to 50 s each on one H100.", "PBEsol single points of a cluster lifted off its slab, with the search for lower states, in the DFT code, 2 runs (5 atoms): 9 to 10 s each on one H100."]}